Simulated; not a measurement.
{"material": "P6/mmm LaGa₂(10-11) on F-43m InP(110)", "family": "metals on semiconductors and insulators", "design": {"substrate": "InP", "film": "LaGa2", "fit": 1}, "method": "One abrupt interface between two stoichiometric slabs in vacuum, at 0 K, with the film strained to the substrate. Indices are on the axes of each space group's standard setting. Each crystal was relaxed beforehand in r²SCAN+rVV10 in VASP. The learned potential PET-MAD ranked its faces and endings, and with D3 chose the arrangement, and but for magnetic metals and some other magnets set the film's thinning and inner displacements and each slab's far face, which DFT holds as they are. r²SCAN+rVV10 in our DFT code (PAW, 480 eV, dipole correction) relaxed up to 6 Å on each side of the interface, and the same atoms of each slab alone, for up to three pairs of endings. The values are those of the pair with the highest work of separation less the cost of its two cuts, which is the potential's less what the bare slabs gain in DFT. Band edges are those of the unstrained bulk crystals in HSE06, plus any spin–orbit shift from r²SCAN in VASP, lined up by the atoms' potentials in each slab's middle, and followed to the interface along any field there.", "check_against_measurements": {"summary": "The barriers were compared with published measurements on 249 pairs, whatever face was measured and with a pair's two barriers related by its measured gap, and were 0.45 eV off for electrons and 0.53 for holes (root mean square), with the largest misses on wide gaps. Their differences between two substrates under one metal beat predicting none, though for electrons only narrowly without the gaps of over 5 eV, but those between two metals on one substrate didn't: they were 0.44 eV off against 0.38, though 70% of those measured at 0.2 eV or more had the right sign. The works were compared with those of 62 pairs, mostly from liquid drops on ceramics or glass and then raised by 28% (the median by which the solid metals' calculated surface energies exceed their liquids' measured surface tensions), and were 0.76 J/m² too high on average, most of all on nitrides, SiC and diamond, and their differences were worse than predicting none (1.04 against 0.54 J/m²). The dipole is unchecked. Where two metals' barriers were calculated to differ by 0.65 eV or more, the measured difference was typically a third of that, so a ranking of metals is the calculation's, and may not hold in real contacts. The 25 electron barriers that were calculated at 0.6 eV or less, with 1.5 eV or more for holes, were 0.5 eV too low on average. About a fifth of the library was added after this comparison: most of its magnets, ordered alloys and semimetals, every crystal of over 24 atoms, and those with Pr, Nd or a noble gas. Eleven electron barriers with those metals, seven of them Cr's, were then 0.77 eV off, or 0.43 without Cr on BN, which was 2.2 eV too low. Three more were stopped unfinished.", "properties": {"electron barrier": {"bar": "missed, with an error in a change of substrate of 0.63 eV, against a bar of 0.40 and 1.31 for predicting no change", "least_change_taken_as_resolved": "0.65 eV"}, "hole barrier": {"bar": "missed, with an error in a change of substrate of 0.80 eV, against a bar of 0.40 and 1.71 for predicting no change", "least_change_taken_as_resolved": "0.8 eV"}}, "failed": {"a barrier's change between two metals on one substrate": "an error of 0.44 eV, against a bar of 0.40 and 0.38 for predicting no change", "work of separation": "an error in a change of 1.04 J/m², against a bar of 0.45 and 0.54 for predicting no change"}}, "known_limit": "Against measurements of liquid metals on crystals with a gap, this method's works of separation did worse than predicting no change. They are those of ideal, clean faces, and can be many times the measured ones, above all on diamond, SiC and nitrides. Our DFT code often warns that a k-mesh, which is shifted off Γ, lacks the crystal's symmetry. For 107 bulk crystals with that warning, the HSE06 gaps were within 0.1 eV of VASP's. Its effect on the slabs is untested.", "warnings": ["Nothing tests how far the two crystals would react in time, or whether this interface could be grown. Other faces, endings or oxygen contents can give very different values."], "caution": "Some of these results are doubtful; see the notes after them.", "substrate": {"formula": "InP", "space_group": "F-43m", "lattice_lengths_A": [5.886, 5.886, 5.886], "face": "(110)", "cells_in_the_ending": 1, "outer_planes_before_relaxing": "InP, InP at 2.1 Å", "on_the_relaxed_bare_face": "each element's outermost atom lies at a depth of 0.0 Å for P and 0.7 Å for In", "hse06_gap_eV": 1.38, "r2scan_rvv10_gap_without_spin_orbit_coupling_eV": 1.06, "spin_orbit_coupling_included": true, "bare_ionisation_energy_eV": 5.61, "bare_electron_affinity_eV": 4.23}, "film": {"formula": "LaGa2", "space_group": "P6/mmm", "lattice_lengths_A": [4.283, 4.283, 4.457], "face": "(10-11)", "cells_in_the_ending": 1, "outer_planes_before_relaxing": "Ga, La at 0.5 Å, Ga at 1.0 Å, Ga at 2.9 Å", "on_the_relaxed_bare_face": "each element's outermost atom lies at a depth of 0.0 Å for Ga and 0.3 Å for La", "note": "The lattice lengths are the unstrained crystal's, and the bare levels the strained film's.", "bare_work_function_eV": 3.67}, "fit": "2 cells of LaGa₂(10-11) on 2 of InP(110), with [1-210] along [1-10], in 49.0 Å² and 74 atoms; the film is strained by +1.5% and −2.8% in the plane and +0.6% along its normal", "values": {"electron_barrier_eV": 0.03, "hole_barrier_eV": 1.36, "work_of_separation_J_per_m2": 1.53, "shortest_distance_across_A": 2.42, "interface_dipole_eV": -0.58}, "standard_errors": {"electron_barrier_eV": 0.2, "hole_barrier_eV": 0.2, "interface_dipole_eV": 0.2}, "definitions": {"electron_barrier_eV": "The substrate's conduction edge less the Fermi level.", "hole_barrier_eV": "The Fermi level less the substrate's valence edge.", "work_of_separation_J_per_m2": "The energy to part the interface into two relaxed slabs, with the film still strained.", "shortest_distance_across_A": "The shortest distance between an atom of the substrate and one of the film.", "interface_dipole_eV": "How far joining raises the film's levels against the substrate's, from where a common vacuum level puts them.", "standard_errors": "Rough allowances for tied endings, a field in a slab, charge in r²SCAN's bands or a semimetal's gap on the k-mesh. They aren't statistical, and leave out the method's own error."}, "search": ["the learned potential PET-MAD, with D3's dispersion, relaxed 32 placings, and has a work of separation of 1.59 J/m² for this one", "InP ends, before relaxing and in one cell of its face, in InP, InP at 2.1 Å", "LaGa₂ ends, before relaxing and in one cell of its face, in Ga, La at 0.5 Å, Ga at 1.0 Å, Ga at 2.9 Å"], "other_endings": [], "bonding": "shortest distance across 2.42 Å (Ga–P, the film's atom first); contacts within 1.17 times their covalent radii and 0.7 Å of both atoms' shortest: Ga–P 4.1 per nm² at 2.42–2.46 Å, Ga–In 8.2 per nm² at 2.73–2.92 Å, La–P 6.1 per nm² at 2.97–3.03 Å, La–In 6.1 per nm² at 3.06–3.51 Å", "structure": {"cell_A": [[4.162, 0.0, 0.0], [0.0, 11.772, 0.0], [0.0, 0.0, 48.0]], "symbols": "In P In P In P In P In P In P In P In P In P In P In P In P In P In P In P In P In P In P In P In P In P In P Ga La Ga Ga La Ga Ga La Ga Ga La Ga Ga La Ga Ga La Ga Ga La Ga Ga La Ga Ga La Ga Ga La Ga", "substrate_atoms": 44, "positions_from_the_learned_potential_A": [[4.16, 11.35, 7.17], [2.08, 4.23, 6.51], [2.08, 2.93, 8.73], [0.0, 1.47, 8.83], [0.0, 11.75, 10.92], [2.08, 4.38, 10.86], [2.08, 2.94, 12.97], [0.0, 1.47, 12.97], [0.0, 0.0, 15.05], [2.08, 4.41, 15.05], [2.08, 2.94, 17.13], [0.0, 1.47, 17.13], [0.0, 0.0, 19.21], [2.08, 4.41, 19.21], [2.08, 2.94, 21.29], [0.0, 1.47, 21.29], [4.1, 11.77, 23.37], [2.1, 4.39, 23.39], [1.78, 2.97, 25.47], [3.86, 1.49, 25.44], [3.47, 0.61, 27.78], [1.62, 4.13, 27.77], [4.16, 5.47, 7.17], [2.08, 10.12, 6.51], [2.08, 8.82, 8.73], [0.0, 7.35, 8.83], [0.0, 5.87, 10.92], [2.08, 10.27, 10.86], [2.08, 8.83, 12.97], [0.0, 7.36, 12.97], [0.0, 5.89, 15.05], [2.08, 10.3, 15.05], [2.08, 8.83, 17.13], [0.0, 7.36, 17.13], [0.0, 5.89, 19.21], [2.08, 10.3, 19.21], [2.08, 8.83, 21.29], [0.0, 7.36, 21.29], [0.05, 5.83, 23.28], [2.04, 10.3, 23.42], [2.41, 8.87, 25.51], [0.31, 7.36, 25.26], [4.04, 6.09, 27.35], [3.34, 9.77, 27.75], [3.44, 3.06, 41.49], [1.36, 0.8, 41.23], [1.36, 4.17, 40.8], [3.44, 0.04, 38.95], [3.45, 3.39, 38.31], [1.36, 0.84, 37.95], [1.36, 2.43, 36.04], [3.44, 11.67, 35.55], [3.44, 3.25, 35.07], [1.35, 10.84, 33.26], [1.38, 2.27, 32.71], [3.43, 11.38, 32.09], [3.46, 1.53, 30.5], [1.32, 10.48, 29.78], [1.39, 2.09, 29.16], [1.36, 8.95, 41.49], [3.44, 6.69, 41.23], [3.44, 10.06, 40.8], [1.35, 5.92, 38.95], [1.36, 9.27, 38.31], [3.44, 6.73, 37.95], [3.44, 8.32, 36.04], [1.36, 5.78, 35.55], [1.36, 9.13, 35.07], [3.44, 4.95, 33.31], [3.44, 8.19, 32.73], [1.37, 5.57, 32.2], [1.34, 7.43, 30.56], [3.47, 4.66, 30.01], [3.41, 7.91, 29.32]], "relaxed_positions_A": [[4.16, 11.35, 7.17], [2.08, 4.23, 6.51], [2.08, 2.93, 8.73], [0.0, 1.47, 8.83], [0.0, 11.75, 10.92], [2.08, 4.38, 10.86], [2.08, 2.94, 12.97], [0.0, 1.47, 12.97], [0.0, 0.0, 15.05], [2.08, 4.41, 15.05], [2.08, 2.94, 17.13], [0.0, 1.47, 17.13], [0.0, 0.0, 19.21], [2.08, 4.41, 19.21], [2.08, 2.94, 21.29], [0.0, 1.47, 21.29], [4.09, 11.77, 23.39], [2.1, 4.4, 23.38], [1.79, 2.98, 25.48], [3.87, 1.5, 25.44], [3.51, 0.61, 27.79], [1.65, 4.14, 27.77], [4.16, 5.47, 7.17], [2.08, 10.12, 6.51], [2.08, 8.82, 8.73], [0.0, 7.35, 8.83], [0.0, 5.87, 10.92], [2.08, 10.27, 10.86], [2.08, 8.83, 12.97], [0.0, 7.36, 12.97], [0.0, 5.89, 15.05], [2.08, 10.3, 15.05], [2.08, 8.83, 17.13], [0.0, 7.36, 17.13], [0.0, 5.89, 19.21], [2.08, 10.3, 19.21], [2.08, 8.83, 21.29], [0.0, 7.36, 21.29], [0.04, 5.84, 23.3], [2.03, 10.3, 23.42], [2.38, 8.89, 25.54], [0.29, 7.39, 25.27], [4.03, 6.1, 27.36], [3.42, 9.77, 27.74], [3.48, 3.12, 41.55], [1.4, 0.86, 41.29], [1.4, 4.23, 40.87], [3.47, 0.1, 39.02], [3.48, 3.45, 38.37], [1.39, 0.9, 38.01], [1.39, 2.49, 36.1], [3.48, 11.73, 35.62], [3.48, 3.3, 35.13], [1.39, 10.76, 33.21], [1.41, 2.29, 32.72], [3.47, 11.46, 32.15], [3.5, 1.51, 30.48], [1.36, 10.48, 29.81], [1.42, 2.13, 29.16], [1.4, 9.01, 41.55], [3.48, 6.75, 41.29], [3.48, 10.12, 40.87], [1.39, 5.98, 39.02], [1.4, 9.33, 38.37], [3.47, 6.79, 38.01], [3.48, 8.37, 36.1], [1.39, 5.84, 35.62], [1.4, 9.19, 35.13], [3.49, 4.88, 33.26], [3.47, 8.19, 32.76], [1.41, 5.64, 32.25], [1.37, 7.4, 30.52], [3.52, 4.66, 30.01], [3.44, 7.92, 29.31]], "largest_force_eV_per_A": 0.019}, "notes_on_the_results": {"warnings": ["The Fermi level has reached r²SCAN's own conduction band, whose carriers hold it back, so the barriers are less sure. The edges are read just behind the relaxed atoms.", "The joined cell has rearranged, moving an atom of P in InP by 1.5 Å, and another search could end elsewhere."]}, "run_times": ["structure search with the learned potential PET-MAD and D3 (74 atoms): 121 s on 16 vCPUs (AMD EPYC).", "r²SCAN+rVV10 potentials and edges of a bulk crystal in our DFT code (2 atoms): 13 s on 16 vCPUs (Intel Xeon).", "HSE06 band edges of a bulk crystal in our DFT code (2 atoms): 19 s on 16 vCPUs (Intel Xeon).", "r²SCAN+rVV10 relaxation of a slab in our DFT code, 3 runs (30 to 74 atoms): 80 to 244 s each on 16 vCPUs (AMD EPYC, Intel Xeon).", "r²SCAN+rVV10 single point of a slab in our DFT code, 3 runs (30 to 74 atoms): 40 to 183 s each on 16 vCPUs (AMD EPYC, Intel Xeon)."]}